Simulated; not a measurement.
{"material": "Pbcm CaNb₂O₄(010) on Pnma SrCaSi(101)", "family": "junctions of semiconductors and insulators", "design": {"substrate": "SrCaSi", "film": "CaNb2O4", "fit": 1}, "method": "One abrupt interface between two stoichiometric slabs in vacuum, at 0 K, with the film strained to the substrate. Indices are on the axes of each space group's standard setting. Each crystal was relaxed beforehand in r²SCAN+rVV10 in VASP. The learned potential PET-MAD ranked its faces and endings, and with D3 chose the arrangement, and but for magnetic metals and some other magnets set the film's thinning and inner displacements and each slab's far face, which DFT holds as they are. r²SCAN+rVV10 in our DFT code (PAW, 480 eV, dipole correction) relaxed up to 6 Å on each side of the interface, and the same atoms of each slab alone, for up to three pairs of endings. The values are those of the pair with the highest work of separation less the cost of its two cuts, which is the potential's less what the bare slabs gain in DFT. Band edges are those of the unstrained bulk crystals in HSE06, plus any spin–orbit shift, lined up by the atoms' potentials in each slab's middle, and followed to the interface along any field there. The spin–orbit shifts of SrCaSi and CaNb₂O₄ are from r²SCAN in VASP.", "check_against_measurements": {"summary": "The valence offsets were compared with published measurements on 103 pairs, whatever face was measured, and the conduction offsets on 40, many of them derived from measured gaps. They were 0.91 and 0.93 eV off (root mean square). Half of the valence offsets were within 0.38 eV, but 19 missed by over 1 eV, and the worst by 3.9 eV. Sorted afterwards, those with a face that is said to be made neutral by a partly filled plane, or with a warning of a field, did no better than predicting no change, and those with a gap of over 6 eV were about 1.2 eV off. The work and the dipole are unchecked. About a fifth of the library was added after this comparison: most of its magnets, ordered alloys and semimetals, every crystal of over 24 atoms, and those with Pr, Nd or a noble gas.", "properties": {"valence offset": {"bar": "missed, with a mean error in a change of 0.92 eV, against a bar of 0.35 and 1.76 for predicting no change", "least_change_taken_as_resolved": "0.95 eV"}, "conduction offset": {"bar": "missed, with a mean error in a change of 0.70 eV, against a bar of 0.35 and 1.42 for predicting no change", "least_change_taken_as_resolved": "0.95 eV"}}}, "warnings": ["Only those faces of CaNb₂O₄ that have small cells were tried, so it may have one of lower energy.", "Nothing tests how far the two crystals would react in time, or whether this interface could be grown. Other faces, endings or oxygen contents can give very different values."], "caution": "Some of these results are doubtful; see the notes after them.", "substrate": {"formula": "SrCaSi", "space_group": "Pnma", "lattice_lengths_A": [8.066, 4.911, 9.105], "face": "(101)", "cells_in_the_ending": 1, "outer_planes_before_relaxing": "Sr₂Si, Ca at 0.7 Å, Si at 1.3 Å, Ca at 1.6 Å", "on_the_relaxed_bare_face": "each element's outermost atom lies at a depth of 0.0 Å for Sr, 0.5 Å for Si and 0.9 Å for Ca", "hse06_gap_eV": 0.83, "r2scan_rvv10_gap_without_spin_orbit_coupling_eV": 0.67, "spin_orbit_coupling_included": true, "bare_ionisation_energy_eV": 3.08, "bare_electron_affinity_eV": 2.25}, "film": {"formula": "CaNb2O4", "space_group": "Pbcm", "lattice_lengths_A": [5.048, 11.88, 5.831], "face": "(010)", "cells_in_the_ending": 1, "outer_planes_before_relaxing": "Ca, O₄ at 1.6 Å, Nb₄ at 2.9 Å (the cut goes through a plane of Ca₂, and leaves it partly filled, with Ca)", "on_the_relaxed_bare_face": "each element's outermost atom lies at a depth of 0.0 Å for Ca, 1.4 Å for O and 2.7 Å for Nb", "note": "The lattice lengths are the unstrained crystal's, and the bare levels the strained film's.", "hse06_gap_eV": 2.09, "r2scan_rvv10_gap_without_spin_orbit_coupling_eV": 1.5, "spin_orbit_coupling_included": true, "bare_ionisation_energy_eV": 2.5, "bare_electron_affinity_eV": 0.41}, "fit": "2 cells of CaNb₂O₄(010) on 1 of SrCaSi(101), with [100] along [010], in 59.7 Å² and 160 atoms; the film is strained by +4.3% and −2.7% in the plane and −0.1% along its normal", "values": {"valence_offset_eV": -0.03, "conduction_offset_eV": 1.23, "work_of_separation_J_per_m2": 1.4, "shortest_distance_across_A": 2.37, "interface_dipole_eV": -0.61, "alignment": "between types I and II, as the two valence edges are nearly level"}, "standard_errors": {}, "definitions": {"valence_offset_eV": "The film's valence edge less the substrate's.", "conduction_offset_eV": "The film's conduction edge less the substrate's.", "work_of_separation_J_per_m2": "The energy to part the interface into two relaxed slabs, with the film still strained.", "shortest_distance_across_A": "The shortest distance between an atom of the substrate and one of the film.", "interface_dipole_eV": "How far joining raises the film's levels against the substrate's, from where a common vacuum level puts them."}, "search": ["the learned potential PET-MAD, with D3's dispersion, relaxed 32 placings of 2 pairs of endings, and has a work of separation of 1.41 J/m² for this one", "SrCaSi ends, before relaxing and in one cell of its face, in Sr₂Si, Ca at 0.7 Å, Si at 1.3 Å, Ca at 1.6 Å", "CaNb₂O₄ ends, before relaxing and in one cell of its face, in Ca, O₄ at 1.6 Å, Nb₄ at 2.9 Å (the cut goes through a plane of Ca₂, and leaves it partly filled, with Ca)"], "other_endings": ["in the same DFT with CaNb₂O₄ ending in Ca, O₄ at 1.7 Å, Nb₄ at 3.0 Å (the cut goes through a plane of Ca₂, and leaves it partly filled, with Ca), which ranks 0.24 J/m² behind: valence offset +0.45 eV, conduction offset +1.72 eV, dipole +0.14 eV and work of separation 1.28 J/m², with a bare ionisation energy of 2.77 eV for CaNb₂O₄ and O–Sr nearest across (its joined cell's furthest atom, of Ca, moved 1.75 Å; less sure, for states deep in a bare slab's gap, a rearranged joined cell and a rearranged bare slab)"], "bonding": "shortest distance across 2.37 Å (O–Sr, the film's atom first); contacts within 1.17 times their covalent radii and 0.7 Å of both atoms' shortest: O–Sr 10.0 per nm² at 2.37–2.82 Å, Ca–Si 5.0 per nm² at 3.06–3.19 Å, Ca–Ca 3.3 per nm² at 3.24–3.48 Å", "structure": {"cell_A": [[4.911, 0.0, 0.0], [0.0, 12.164, 0.0], [0.0, 0.0, 61.44]], "symbols": "Sr Si Sr Ca Si Ca Ca Si Ca Sr Si Sr Sr Si Sr Ca Si Ca Ca Si Ca Sr Si Sr Sr Si Sr Ca Si Ca Ca Si Ca Sr Si Sr Sr Si Sr Ca Si Ca Ca Si Ca Sr Si Sr Ca O O O O Nb Nb Nb Nb O O O O Ca Ca O O O O Nb Nb Nb Nb O O O O Ca Ca O O O O Nb Nb Nb Nb O O O O Ca Ca O O O O Nb Nb Nb Nb O O O O Ca Ca O O O O Nb Nb Nb Nb O O O O Ca Ca O O O O Nb Nb Nb Nb O O O O Ca Ca O O O O Nb Nb Nb Nb O O O O Ca Ca O O O O Nb Nb Nb Nb O O O O Ca", "substrate_atoms": 48, "positions_from_the_learned_potential_A": [[3.69, 10.85, 6.96], [1.23, 0.93, 7.41], [1.22, 4.0, 7.47], [3.68, 7.08, 7.8], [1.22, 8.58, 8.36], [3.69, 1.68, 8.78], [1.23, 11.29, 9.69], [3.68, 4.64, 9.75], [1.23, 6.3, 10.4], [3.68, 8.87, 10.98], [3.69, 12.09, 11.3], [1.23, 2.49, 11.21], [3.68, 5.22, 13.11], [1.23, 7.81, 13.13], [1.23, 11.07, 13.37], [3.68, 1.49, 13.84], [1.23, 3.18, 14.41], [3.68, 8.58, 14.73], [1.23, 5.99, 15.62], [3.68, 11.4, 15.94], [1.23, 0.92, 16.52], [3.68, 3.51, 16.98], [3.68, 6.77, 17.22], [1.23, 9.36, 17.24], [3.68, 12.03, 19.15], [1.23, 2.46, 19.17], [1.23, 5.72, 19.41], [3.68, 8.31, 19.88], [1.23, 9.99, 20.45], [3.68, 3.24, 20.77], [1.23, 0.65, 21.66], [3.68, 6.05, 21.98], [1.23, 7.74, 22.55], [3.68, 10.32, 23.02], [3.68, 1.42, 23.26], [1.23, 4.01, 23.28], [3.7, 6.81, 25.19], [1.24, 9.4, 25.23], [1.23, 0.44, 25.41], [3.66, 3.18, 25.93], [1.21, 4.82, 26.11], [3.7, 10.07, 27.04], [1.27, 7.32, 27.72], [3.63, 1.38, 28.72], [1.16, 3.0, 28.25], [3.54, 5.05, 30.74], [3.76, 8.0, 29.22], [3.52, 10.89, 30.78], [3.2, 4.79, 54.48], [2.44, 6.31, 53.08], [2.44, 9.36, 53.08], [4.9, 4.79, 53.1], [4.87, 7.83, 53.02], [1.62, 4.79, 51.81], [4.1, 9.34, 51.78], [4.1, 6.32, 51.78], [1.61, 7.83, 51.81], [4.89, 4.79, 50.51], [0.01, 7.83, 50.49], [2.42, 6.31, 50.46], [2.42, 3.28, 50.46], [3.29, 7.83, 48.88], [1.5, 4.79, 48.8], [2.35, 6.33, 47.2], [2.35, 9.33, 47.2], [4.82, 4.79, 47.18], [4.79, 7.83, 47.13], [3.17, 4.79, 45.91], [0.69, 9.36, 45.87], [0.69, 6.31, 45.87], [3.17, 7.83, 45.83], [4.79, 4.79, 44.61], [4.82, 7.83, 44.57], [2.35, 6.29, 44.54], [2.35, 3.3, 44.54], [1.5, 7.83, 42.95], [3.29, 4.79, 42.86], [2.44, 6.33, 41.27], [2.44, 9.33, 41.27], [4.89, 4.79, 41.24], [0.01, 7.83, 41.2], [1.63, 4.79, 39.98], [4.1, 9.35, 39.94], [4.1, 6.31, 39.94], [1.63, 7.83, 39.89], [0.0, 4.79, 38.67], [4.89, 7.83, 38.63], [2.44, 6.29, 38.61], [2.44, 3.3, 38.61], [3.29, 7.83, 37.01], [1.5, 4.79, 36.93], [2.36, 6.33, 35.34], [2.36, 9.33, 35.36], [4.81, 4.78, 35.31], [4.8, 7.82, 35.31], [3.17, 4.79, 34.02], [0.7, 9.35, 34.05], [0.7, 6.31, 34.03], [3.16, 7.83, 33.99], [4.82, 4.8, 32.74], [4.81, 7.83, 32.77], [2.34, 6.31, 32.68], [2.35, 3.27, 32.66], [1.39, 7.93, 31.13], [3.2, 10.87, 54.48], [2.44, 0.22, 53.08], [2.44, 3.27, 53.08], [4.9, 10.87, 53.1], [4.87, 1.75, 53.02], [1.62, 10.87, 51.81], [4.1, 3.26, 51.78], [4.1, 0.24, 51.78], [1.61, 1.75, 51.81], [4.89, 10.87, 50.51], [0.01, 1.75, 50.49], [2.42, 0.23, 50.46], [2.42, 9.36, 50.46], [3.29, 1.75, 48.88], [1.5, 10.88, 48.8], [2.35, 0.25, 47.2], [2.35, 3.25, 47.2], [4.82, 10.88, 47.18], [4.79, 1.75, 47.13], [3.17, 10.88, 45.91], [0.69, 3.27, 45.87], [0.69, 0.23, 45.87], [3.17, 1.75, 45.83], [4.79, 10.87, 44.61], [4.82, 1.75, 44.57], [2.35, 0.21, 44.54], [2.35, 9.38, 44.54], [1.5, 1.75, 42.95], [3.29, 10.88, 42.86], [2.44, 0.25, 41.27], [2.44, 3.25, 41.27], [4.89, 10.88, 41.24], [0.01, 1.75, 41.2], [1.63, 10.88, 39.98], [4.1, 3.27, 39.94], [4.1, 0.23, 39.94], [1.63, 1.75, 39.89], [0.0, 10.88, 38.67], [4.89, 1.75, 38.63], [2.44, 0.21, 38.61], [2.44, 9.38, 38.61], [3.29, 1.75, 37.01], [1.5, 10.88, 36.93], [2.36, 0.26, 35.35], [2.36, 3.25, 35.33], [4.81, 10.88, 35.34], [4.8, 1.76, 35.28], [3.17, 10.87, 34.05], [0.7, 3.27, 34.0], [0.7, 0.23, 34.03], [3.17, 1.75, 33.97], [4.83, 10.86, 32.77], [4.82, 1.73, 32.71], [2.35, 0.19, 32.67], [2.34, 9.38, 32.71], [1.49, 1.68, 31.17]], "relaxed_positions_A": [[3.69, 10.85, 6.96], [1.23, 0.93, 7.41], [1.22, 4.0, 7.47], [3.68, 7.08, 7.8], [1.22, 8.58, 8.36], [3.69, 1.68, 8.78], [1.23, 11.29, 9.69], [3.68, 4.64, 9.75], [1.23, 6.3, 10.4], [3.68, 8.87, 10.98], [3.69, 12.09, 11.3], [1.23, 2.49, 11.21], [3.68, 5.22, 13.11], [1.23, 7.81, 13.13], [1.23, 11.07, 13.37], [3.68, 1.49, 13.84], [1.23, 3.18, 14.41], [3.68, 8.58, 14.73], [1.23, 5.99, 15.62], [3.68, 11.4, 15.94], [1.23, 0.92, 16.52], [3.68, 3.51, 16.98], [3.68, 6.77, 17.22], [1.23, 9.36, 17.24], [3.68, 12.03, 19.15], [1.23, 2.46, 19.17], [1.23, 5.72, 19.41], [3.68, 8.31, 19.88], [1.23, 9.99, 20.45], [3.68, 3.24, 20.77], [1.23, 0.65, 21.66], [3.68, 6.05, 21.98], [1.23, 7.74, 22.55], [3.68, 10.32, 23.02], [3.68, 1.42, 23.26], [1.23, 4.01, 23.28], [3.7, 6.82, 25.21], [1.27, 9.38, 25.25], [1.25, 0.41, 25.36], [3.68, 3.2, 25.91], [1.23, 4.83, 26.13], [3.74, 10.05, 27.08], [1.28, 7.33, 27.73], [3.67, 1.45, 28.9], [1.19, 2.94, 28.23], [3.5, 4.96, 30.75], [3.77, 7.96, 29.24], [3.47, 10.86, 30.83], [3.18, 4.78, 54.5], [2.42, 6.29, 53.1], [2.43, 9.34, 53.1], [4.88, 4.78, 53.12], [4.85, 7.82, 53.04], [1.6, 4.78, 51.83], [4.08, 9.33, 51.8], [4.08, 6.31, 51.8], [1.59, 7.82, 51.83], [4.87, 4.78, 50.53], [-0.01, 7.82, 50.51], [2.4, 6.3, 50.49], [2.41, 3.26, 50.49], [3.27, 7.82, 48.91], [1.48, 4.78, 48.82], [2.33, 6.32, 47.22], [2.34, 9.32, 47.22], [4.8, 4.78, 47.2], [4.77, 7.82, 47.16], [3.15, 4.78, 45.94], [0.68, 9.34, 45.9], [0.68, 6.3, 45.9], [3.15, 7.82, 45.85], [4.77, 4.78, 44.63], [4.8, 7.82, 44.59], [2.33, 6.28, 44.57], [2.34, 3.28, 44.57], [1.48, 7.82, 42.97], [3.28, 4.78, 42.88], [2.42, 6.32, 41.29], [2.42, 9.32, 41.29], [4.87, 4.78, 41.27], [-0.01, 7.82, 41.22], [1.61, 4.78, 40.0], [4.08, 9.34, 39.96], [4.08, 6.3, 39.96], [1.61, 7.82, 39.92], [-0.01, 4.78, 38.7], [4.87, 7.82, 38.65], [2.42, 6.28, 38.63], [2.42, 3.28, 38.63], [3.27, 7.82, 37.04], [1.48, 4.78, 36.95], [2.34, 6.31, 35.35], [2.34, 9.32, 35.38], [4.8, 4.78, 35.31], [4.77, 7.81, 35.31], [3.15, 4.78, 34.03], [0.68, 9.34, 34.06], [0.68, 6.3, 34.03], [3.15, 7.82, 34.0], [4.79, 4.79, 32.75], [4.8, 7.83, 32.78], [2.33, 6.3, 32.68], [2.33, 3.27, 32.68], [1.38, 7.91, 31.16], [3.18, 10.86, 54.5], [2.42, 0.21, 53.1], [2.43, 3.26, 53.1], [4.88, 10.86, 53.12], [4.85, 1.74, 53.04], [1.6, 10.86, 51.83], [4.08, 3.25, 51.8], [4.08, 0.23, 51.8], [1.59, 1.74, 51.83], [4.87, 10.86, 50.53], [-0.01, 1.74, 50.51], [2.4, 0.22, 50.49], [2.41, 9.35, 50.49], [3.27, 1.74, 48.91], [1.48, 10.86, 48.82], [2.33, 0.24, 47.22], [2.34, 3.24, 47.22], [4.8, 10.86, 47.2], [4.77, 1.74, 47.16], [3.15, 10.86, 45.94], [0.68, 3.26, 45.9], [0.68, 0.22, 45.9], [3.15, 1.74, 45.85], [4.77, 10.86, 44.63], [4.8, 1.74, 44.59], [2.33, 0.19, 44.57], [2.34, 9.37, 44.57], [1.48, 1.74, 42.97], [3.28, 10.86, 42.88], [2.42, 0.24, 41.29], [2.42, 3.24, 41.29], [4.87, 10.86, 41.27], [-0.01, 1.74, 41.22], [1.61, 10.86, 40.0], [4.08, 3.26, 39.96], [4.08, 0.22, 39.96], [1.61, 1.74, 39.92], [-0.01, 10.86, 38.7], [4.87, 1.74, 38.65], [2.42, 0.2, 38.63], [2.42, 9.37, 38.63], [3.27, 1.74, 37.04], [1.48, 10.86, 36.95], [2.34, 0.25, 35.37], [2.34, 3.25, 35.34], [4.79, 10.87, 35.35], [4.77, 1.75, 35.3], [3.15, 10.86, 34.08], [0.68, 3.26, 34.02], [0.68, 0.22, 34.06], [3.15, 1.74, 33.99], [4.8, 10.86, 32.79], [4.8, 1.72, 32.75], [2.33, 0.18, 32.71], [2.33, 9.38, 32.72], [1.46, 1.64, 31.19]], "largest_force_eV_per_A": 0.075}, "notes_on_the_results": {"warnings": ["The slab of CaNb₂O₄ carries a field, by which its levels are put 0.14 eV lower at the interface than in its middle. The values are less sure for that.", "Alone, the slab of CaNb₂O₄ has states deep in its gap, as a face that isn't fully reconstructed does. Its bare levels, the dipole and the work may therefore be far from a real surface's, and so may the line-up where the crystals hardly bond.", "The joined cell has rearranged, moving an atom of Sr in SrCaSi by 2.7 Å, and another search could end elsewhere.", "The crystals have begun to react or mix, and the values include that. These atoms have lost at least half of their shortest bonds to their own crystal, and are bonded to the other: 1 Sr of SrCaSi (from Si to O)."]}, "run_times": ["structure search with the learned potential PET-MAD and D3 (160 atoms): 350 s on 16 vCPUs (AMD EPYC).", "r²SCAN+rVV10 potentials and edges of a bulk crystal in our DFT code, 2 runs (12 to 28 atoms): 6 to 12 s each on 16 vCPUs (AMD EPYC, Intel Xeon).", "HSE06 band edges of a bulk crystal in our DFT code (12 atoms): 9 s on 16 vCPUs (AMD EPYC).", "HSE06 band edges of a bulk crystal in our DFT code (28 atoms): 9 s on 60 vCPUs (AMD EPYC).", "r²SCAN+rVV10 relaxation of a slab in our DFT code, 4 runs (112 to 160 atoms): 790 to 7,997 s each on 16 vCPUs (Intel Xeon).", "r²SCAN+rVV10 single point of a slab in our DFT code, 4 runs (112 to 160 atoms): 342 to 2,631 s each on 16 vCPUs (Intel Xeon).", "r²SCAN+rVV10 relaxation of a slab in our DFT code (48 atoms): 132 s on 16 vCPUs (Intel Xeon).", "r²SCAN+rVV10 single point of a slab in our DFT code (48 atoms): 31 s on 16 vCPUs (Intel Xeon).", "HSE06 band edges of SrCaSi, at listed points and over the zone, in our DFT code (12 atoms): 18 s on 16 vCPUs (AMD EPYC).", "HSE06 band edges of CaNb₂O₄, at listed points and over the zone, in our DFT code (28 atoms): 26 s on 16 vCPUs (AMD EPYC)."]}